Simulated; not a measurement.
{"formula": "ZrTa2Ga4", "space_group": "I4/mmm", "property": "orbital make-up of the electronic states", "method": {"name": "r²SCAN, with Löwdin's projections of the states", "program": "our DFT code", "known_error": "In our tests on 61 crystals, our DFT code and VASP agreed within 0.05 eV on a centre and 1 point on a share nine times in ten, but another choice of orbitals often changes a share by 10 to 60% of itself, and typically moves a centre by 0.1 eV, or by 0.3 for an early metal's d and 0.7 for a metal's p."}, "notes": ["Our DFT code projects the states on free atoms' orbitals, made orthogonal by Löwdin's method, and our own script averages over energy, so counts and shares are approximate.", "A shell's centre is the mean energy of the middle 80% of its filled states, over all its element's atoms, and its marks are the means around their 10% and 90% points. Its count includes its share of the bonds, so a formally empty shell has one too.", "Energies are from the Fermi level, and states are counted down to −17 eV. A shell may have gaps between its marks, so its centre is a mean and needn't be a level. Weight in a distant band can pull a mark far out, and the centre too.", "Densities of states are of both spins, and are converged to about 5%, except beside narrow peaks and in dips. Those at the Fermi level are averaged over about 0.1 eV, so beside a steep edge they take in its tail.", "The rest of the states lies in shells that aren't named, such as most elements' outer s, or in no orbital, as between the atoms. Most metals' empty p shells aren't projected on, so their neighbours' counts and shares take in part of that weight.", "These states are calculated without spin–orbit coupling, which would split Ta 5d."], "structure": {"cell": {"a": 6.571, "c": 5.488}, "sites": [["Zr", "2a", 0, 0, 0], ["Ta", "4d", 0, 0.5, 0.25], ["Ga", "8h", 0.3041, 0.3041, 0]], "relaxed_in": "r²SCAN", "starting_structure": "a guess, made by putting other elements into another crystal's structure, and relaxing or resizing it with learned potentials"}, "values": {"filled_shells": {"Zr 4d": {"electrons_per_atom": 3.0, "centre_eV": -2.01, "lower_mark_eV": -6.2, "upper_mark_eV": -0.5}, "Ta 5d": {"electrons_per_atom": 4.2, "centre_eV": -2.48, "lower_mark_eV": -6.1, "upper_mark_eV": -0.7}, "Ga 4s": {"electrons_per_atom": 1.0, "centre_eV": -7.44, "lower_mark_eV": -10.2, "upper_mark_eV": -3.5}, "Ga 4p": {"electrons_per_atom": 2.2, "centre_eV": -3.72, "lower_mark_eV": -8.2, "upper_mark_eV": -1.3}}, "states_at_the_fermi_level_per_eV_per_atom": 0.21, "mean_states_per_eV_per_atom_in_ranges_from_the_fermi_level": {"−1.5 to 0 eV": 0.52, "−0.3 to 0 eV": 0.25, "0 to 0.3 eV": 0.27, "0 to 1.5 eV": 0.43}, "shares_at_the_fermi_level_percent": {"Ta 5d": 46, "Zr 4d": 29, "Ga 4p": 15, "Ga 4s": 6, "the rest": 5}, "states_at_the_fermi_level_per_eV_per_atom_of_its_element": {"Zr 4d": 0.42, "Ta 5d": 0.33, "Ga 4s": 0.02, "Ga 4p": 0.053}}, "ground_state": {"method": "r²SCAN", "program": "our DFT code", "energy_above_hull_meV_per_atom": 39, "magnetic_order": "none"}, "notes_on_the_results": {"notes": ["Within 1.5 eV of the Fermi level the density of states, per eV and atom and averaged over about 0.1 eV, is highest (0.90) at −1.45 eV. It stays above half of that from −2.18 to −0.63 eV, which reaches beyond those 1.5 eV. Within 1.5 eV of the Fermi level it is lowest (0.19) at −0.05 eV."]}, "run_times": {"this_property": ["Our DFT code, r²SCAN single point with density of states (7 atoms, 9×9×9 k-mesh, 16×16×16 k-mesh for the density of states): 16 s on 16 vCPUs (AMD EPYC)."]}}